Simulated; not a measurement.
{"formula": "La5In3O", "space_group": "I4/mcm", "property": "phonon-limited electrical resistivity", "method": {"name": "An attempt at harmonic phonons and their coupling to the electrons by linear response in r²SCAN, without spin–orbit coupling", "program": "dft", "known_error": "In our tests, several metals that have been made had an imaginary phonon in PBEsol, and of the 48 that didn't, three had one in r²SCAN."}, "structure": {"cell": {"a": 8.604, "c": 15.01}, "sites": [["La", "4c", 0, 0, 0], ["La", "16l", 0.1581, 0.6581, 0.1557], ["In", "4a", 0, 0, 0.25], ["In", "8h", 0.3761, 0.8761, 0], ["O", "4b", 0, 0.5, 0.25]], "relaxed_in": "r²SCAN", "starting_structure": "a guess, made by putting other elements into another crystal's structure, and relaxing or resizing it with learned potentials"}, "values": {"resistivity_300K_microohm_cm": null}, "ground_state": {"method": "r²SCAN", "program": "dft", "energy_above_hull_meV_per_atom": 12, "magnetic_order": "none"}, "notes_on_the_results": {"notes": ["No value is given. In r²SCAN it has an imaginary harmonic phonon, of 2.6i meV at q = (0, 0, 1) in the reciprocal axes of the cell that is given. The crystal may distort, or be held by its atoms' own motion, or the functional may be wrong. A mode this small can also come from too few k-points. In that phonon, La has 98% of the atoms' mean square displacement. That displacement is 72% along c and 28% in the plane of a and b. Of the mean square motion between La and its nearest neighbours (In and O), nearly all is across the bonds."]}, "run_times": {"this_property": ["r²SCAN single point (18 atoms, 16 k-points): 13 s on 4 vCPUs (Intel Xeon).", "r²SCAN single point (18 atoms, 200 k-points): 28 s on 16 vCPUs (Intel Xeon).", "r²SCAN relaxation (18 atoms, 75 k-points, 2 steps): 8 s on 16 vCPUs (AMD EPYC).", "r²SCAN DFPT electron–phonon coupling with its ground state, Boltzmann resistivity and Eliashberg equations, stopped early after an imaginary phonon (18 atoms, 108 k-points, 4-point q-mesh): 7.8 min on 60 vCPUs (Intel Xeon).", "Together these used 8.0 vCPU-hours."]}}